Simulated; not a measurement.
{"material": "Fm-3m Ag(111) on R-3 BiI₃(0001)", "family": "metals on semiconductors and insulators", "design": {"substrate": "BiI3", "film": "Ag", "fit": 1}, "method": "One abrupt interface between two stoichiometric slabs in vacuum, at 0 K, with the film strained to the substrate. Indices are on the axes of each space group's standard setting. Each crystal was relaxed beforehand in r²SCAN+rVV10 in VASP. The learned potential PET-MAD ranked its faces and endings, and with D3 chose the arrangement, and but for magnetic metals and some other magnets set the film's thinning and inner displacements and each slab's far face, which DFT holds as they are. r²SCAN+rVV10 in our DFT code (PAW, 480 eV, dipole correction) relaxed up to 6 Å on each side of the interface, and the same atoms of each slab alone, for up to three pairs of endings. The values are those of the pair with the highest work of separation less the cost of its two cuts, which is the potential's less what the bare slabs gain in DFT. Band edges are those of the unstrained bulk crystals in HSE06, plus any spin–orbit shift, lined up by the atoms' potentials in each slab's middle, and followed to the interface along any field there. The spin–orbit shifts of BiI₃ are HSE06's own, on that build. They're how far the whole zone's edges move, against the mean potential, when the coupling is turned on.", "check_against_measurements": {"summary": "The barriers were compared with published measurements on 249 pairs, whatever face was measured and with a pair's two barriers related by its measured gap, and were 0.45 eV off for electrons and 0.53 for holes (root mean square), with the largest misses on wide gaps. Their differences between two substrates under one metal beat predicting none, though for electrons only narrowly without the gaps of over 5 eV, but those between two metals on one substrate didn't: they were 0.44 eV off against 0.38, though 70% of those measured at 0.2 eV or more had the right sign. The works were compared with those of 62 pairs, mostly from liquid drops on ceramics or glass and then raised by 28% (the median by which the solid metals' calculated surface energies exceed their liquids' measured surface tensions), and were 0.76 J/m² too high on average, most of all on nitrides, SiC and diamond, and their differences were worse than predicting none (1.04 against 0.54 J/m²). The dipole is unchecked. Where two metals' barriers were calculated to differ by 0.65 eV or more, the measured difference was typically a third of that, so a ranking of metals is the calculation's, and may not hold in real contacts. The 25 electron barriers that were calculated at 0.6 eV or less, with 1.5 eV or more for holes, were 0.5 eV too low on average. About a fifth of the library was added after this comparison: most of its magnets, ordered alloys and semimetals, every crystal of over 24 atoms, and those with Pr, Nd or a noble gas. Eleven electron barriers with those metals, seven of them Cr's, were then 0.77 eV off, or 0.43 without Cr on BN, which was 2.2 eV too low. Three more were stopped unfinished.", "properties": {"electron barrier": {"bar": "missed, with an error in a change of substrate of 0.63 eV, against a bar of 0.40 and 1.31 for predicting no change", "least_change_taken_as_resolved": "0.65 eV"}, "hole barrier": {"bar": "missed, with an error in a change of substrate of 0.80 eV, against a bar of 0.40 and 1.71 for predicting no change", "least_change_taken_as_resolved": "0.8 eV"}}, "failed": {"a barrier's change between two metals on one substrate": "an error of 0.44 eV, against a bar of 0.40 and 0.38 for predicting no change", "work of separation": "an error in a change of 1.04 J/m², against a bar of 0.45 and 0.54 for predicting no change"}}, "known_limit": "Against measurements of liquid metals on crystals with a gap, this method's works of separation did worse than predicting no change. They are those of ideal, clean faces, and can be many times the measured ones, above all on diamond, SiC and nitrides. Our DFT code often warns that a k-mesh, which is shifted off Γ, lacks the crystal's symmetry. For 107 bulk crystals with that warning, the HSE06 gaps were within 0.1 eV of VASP's. Its effect on the slabs is untested.", "warnings": ["Nothing tests how far the two crystals would react in time, or whether this interface could be grown. Other faces, endings or oxygen contents can give very different values."], "caution": "Some of these results are doubtful; see the notes after them.", "substrate": {"formula": "BiI3", "space_group": "R-3", "lattice_lengths_A": [7.559, 7.559, 20.903], "face": "(0001)", "cells_in_the_ending": 1, "outer_planes_before_relaxing": "I₃, Bi₂ at 1.8 Å", "on_the_relaxed_bare_face": "each element's outermost atom lies at a depth of 0.0 Å for I and 1.8 Å for Bi", "hse06_gap_eV": 1.8, "r2scan_rvv10_gap_without_spin_orbit_coupling_eV": 2.73, "spin_orbit_coupling_included": true, "bare_ionisation_energy_eV": 6.65, "bare_electron_affinity_eV": 4.85}, "film": {"formula": "Ag", "space_group": "Fm-3m", "lattice_lengths_A": [4.083, 4.083, 4.083], "face": "(111)", "cells_in_the_ending": 1, "outer_planes_before_relaxing": "Ag, Ag at 2.4 Å", "note": "The lattice lengths are the unstrained crystal's, and the bare levels the strained film's.", "bare_work_function_eV": 4.55}, "fit": "7 cells of Ag(111) on 1 of BiI₃(0001), with [3-1-2] along [1-210], in 49.5 Å² and 59 atoms; the film is strained by −1.0% and −1.0% in the plane and +0.9% along its normal", "values": {"electron_barrier_eV": null, "hole_barrier_eV": null, "work_of_separation_J_per_m2": 0.47, "shortest_distance_across_A": 2.98, "interface_dipole_eV": null}, "standard_errors": {"electron_barrier_eV": null, "hole_barrier_eV": null, "interface_dipole_eV": null}, "definitions": {"electron_barrier_eV": "The substrate's conduction edge less the Fermi level.", "hole_barrier_eV": "The Fermi level less the substrate's valence edge.", "work_of_separation_J_per_m2": "The energy to part the interface into two relaxed slabs, with the film still strained.", "shortest_distance_across_A": "The shortest distance between an atom of the substrate and one of the film.", "interface_dipole_eV": "How far joining raises the film's levels against the substrate's, from where a common vacuum level puts them.", "standard_errors": "Rough allowances for tied endings, a field in a slab, charge in r²SCAN's bands or a semimetal's gap on the k-mesh. They aren't statistical, and leave out the method's own error."}, "search": ["the learned potential PET-MAD, with D3's dispersion, relaxed 32 placings, and has a work of separation of 0.51 J/m² for this one", "BiI₃ ends, before relaxing and in one cell of its face, in I₃, Bi₂ at 1.8 Å"], "other_endings": [], "bonding": "shortest distance across 2.98 Å (Ag–I, the film's atom first); contacts within 1.17 times their covalent radii and 0.7 Å of both atoms' shortest: Ag–I 8.1 per nm² at 2.98–3.30 Å", "structure": {"cell_A": [[7.559, 0.0, 0.0], [-3.779, 6.546, 0.0], [0.0, 0.0, 43.2]], "symbols": "I I I Bi Bi I I I I I I Bi Bi I I I I I I Bi Bi I I I Ag Ag Ag Ag Ag Ag Ag Ag Ag Ag Ag Ag Ag Ag Ag Ag Ag Ag Ag Ag Ag Ag Ag Ag Ag Ag Ag Ag Ag Ag Ag Ag Ag Ag Ag", "substrate_atoms": 24, "positions_from_the_learned_potential_A": [[1.26, 6.53, 6.73], [1.25, 2.19, 6.73], [-2.51, 4.37, 6.73], [-3.78, 6.55, 8.53], [0.0, 4.37, 8.53], [2.52, 4.38, 10.33], [-1.24, 2.17, 10.32], [-1.28, 6.53, 10.33], [5.03, 4.34, 13.61], [5.02, 0.02, 13.61], [1.28, 2.19, 13.61], [0.0, 4.36, 15.4], [3.78, 2.18, 15.42], [-1.25, 2.2, 17.22], [-1.24, 6.53, 17.22], [2.5, 4.36, 17.22], [1.28, 2.19, 20.44], [-2.48, 4.39, 20.44], [1.3, 6.55, 20.46], [3.82, 2.21, 22.18], [0.04, 0.02, 22.19], [2.58, 0.04, 24.1], [2.56, 4.37, 24.1], [-1.21, 2.25, 24.02], [2.17, 4.35, 36.47], [1.63, 5.91, 34.09], [0.54, 4.66, 31.72], [2.17, 4.35, 29.36], [1.61, 5.91, 27.0], [-0.53, 3.42, 36.47], [-1.07, 4.97, 34.09], [5.4, 3.73, 31.72], [-0.54, 3.42, 29.36], [-1.08, 4.96, 26.99], [1.63, 1.55, 36.47], [1.09, 3.1, 34.09], [0.0, 1.86, 31.72], [1.62, 1.55, 29.36], [1.08, 3.1, 26.99], [4.33, 2.48, 36.47], [3.79, 4.04, 34.09], [2.7, 2.79, 31.72], [4.32, 2.48, 29.34], [3.78, 4.04, 26.98], [6.48, 0.61, 36.47], [5.95, 2.17, 34.09], [4.86, 0.92, 31.72], [6.48, 0.61, 29.36], [5.93, 2.17, 26.99], [-2.69, 5.29, 36.47], [0.55, 0.3, 34.09], [3.24, 5.6, 31.72], [-2.7, 5.29, 29.35], [0.53, 0.3, 27.0], [0.01, 6.22, 36.47], [3.25, 1.23, 34.09], [-1.62, 6.53, 31.72], [0.0, 6.22, 29.36], [3.24, 1.24, 26.99]], "relaxed_positions_A": [[1.26, 6.53, 6.73], [1.25, 2.19, 6.73], [-2.51, 4.37, 6.73], [-3.78, 6.55, 8.53], [0.0, 4.37, 8.53], [2.52, 4.38, 10.33], [-1.24, 2.17, 10.32], [-1.28, 6.53, 10.33], [5.03, 4.34, 13.61], [5.02, 0.02, 13.61], [1.28, 2.19, 13.61], [0.0, 4.36, 15.4], [3.78, 2.18, 15.42], [-1.25, 2.2, 17.22], [-1.24, 6.53, 17.22], [2.5, 4.36, 17.22], [1.27, 2.2, 20.44], [-2.47, 4.4, 20.45], [1.29, 6.52, 20.46], [3.81, 2.21, 22.22], [0.04, 0.02, 22.23], [2.56, 0.05, 24.14], [2.58, 4.38, 24.14], [-1.21, 2.26, 24.05], [2.16, 4.33, 36.48], [1.62, 5.89, 34.1], [0.54, 4.64, 31.73], [2.16, 4.35, 29.38], [1.61, 5.91, 27.01], [-0.54, 3.4, 36.48], [-1.08, 4.95, 34.1], [5.4, 3.71, 31.73], [-0.54, 3.41, 29.37], [-1.08, 4.96, 27.0], [1.62, 1.52, 36.48], [1.08, 3.08, 34.1], [-0.0, 1.84, 31.73], [1.62, 1.55, 29.37], [1.08, 3.1, 27.01], [4.32, 2.46, 36.48], [3.78, 4.02, 34.1], [2.7, 2.77, 31.73], [4.32, 2.48, 29.36], [3.79, 4.04, 27.0], [6.48, 0.59, 36.48], [5.94, 2.15, 34.1], [4.86, 0.9, 31.73], [6.48, 0.61, 29.37], [5.94, 2.17, 27.0], [-2.7, 5.27, 36.48], [0.54, 0.28, 34.1], [3.24, 5.58, 31.73], [-2.7, 5.28, 29.37], [0.54, 0.3, 27.03], [-0.0, 6.2, 36.48], [3.24, 1.21, 34.1], [-1.62, 6.51, 31.73], [-0.0, 6.22, 29.37], [3.24, 1.24, 27.01]], "largest_force_eV_per_A": 0.023}, "notes_on_the_results": {"warnings": ["The comparison with measurements had no search of the whole zone, and took every spin–orbit shift from r²SCAN, so it doesn't test how the edges of BiI₃ are found here."], "why_null": "Values of electron_barrier_eV, hole_barrier_eV and interface_dipole_eV that aren't known to be sound are left out."}, "run_times": ["structure search with the learned potential PET-MAD and D3 (59 atoms): 102 s on 16 vCPUs (AMD EPYC).", "r²SCAN+rVV10 potentials and edges of a bulk crystal in our DFT code (8 atoms): 7 s on 16 vCPUs (AMD EPYC).", "HSE06 band edges of a bulk crystal in our DFT code (8 atoms): 22 s on 16 vCPUs (AMD EPYC).", "r²SCAN+rVV10 relaxation of a slab in our DFT code, 3 runs (24 to 59 atoms): 28 to 169 s each on 16 vCPUs (AMD EPYC).", "r²SCAN+rVV10 single point of a slab in our DFT code, 3 runs (24 to 59 atoms): 51 to 181 s each on 16 vCPUs (AMD EPYC).", "HSE06 band edges of BiI₃, at listed points and over the zone, in our DFT code (8 atoms): 42 s on 16 vCPUs (AMD EPYC).", "HSE06 band edges of BiI₃ over the zone, without and with spin–orbit coupling, each started from r²SCAN, in our DFT code (8 atoms): 558 s on 16 vCPUs (Intel Xeon)."]}